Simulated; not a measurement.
{"subject": "Diffusion of Au's own atoms along the Σ5 (310)[001] symmetric tilt boundary of Au (fcc)", "series": ["Solutes and the host's own atoms diffusing along the Σ5 (310)[001] symmetric tilt boundary of Au (fcc), in which the moving element changes", "Diffusion of the host's own atoms along grain boundaries of Au (fcc), in which the boundary changes", "Diffusion of the host's own atoms along the Σ5 (310)[001] symmetric tilt boundary of metals, in which the host changes"], "method": "Plane-wave PAW r²SCAN, at a cutoff of 420 eV, with no spin–orbit coupling, zero-point energy, tunnelling or entropy. The periodic cell has 74 sites and one defect, 7.7 Å from its images. Its size is fixed, as are the atoms at its second boundary, 12.4 Å away. The perfect crystal's cell has 108 sites, and meshes that are about as dense. A learned potential proposed the defect's forms and the hops between them, some of several atoms at once, within about 4.5 Å of the boundary. An optimiser of ours then relaxed on r²SCAN's forces the forms that might be lowest, and the forms and saddles of the lowest routes, aiming at 0.03 eV/Å, on 6 k-points and with a Gaussian smearing of 0.25 eV. Those runs had no spin. For some lesser hop it found only a path that stays under the route's top, and no saddle. Each relaxed hop was traced from end to end, in steps that move no atom by more than about 1 Å, so a short one may have no points but its ends and its top. No frequencies were calculated. Each energy is a single point on 43 k-points, with a search for lower electronic states, extrapolated from a smearing of 0.15 eV. There the program solves a few k-points and interpolates to the rest, and the search's trials take a coarser mesh. The other methods are such single points on r²SCAN's deciding structures, on 43 k-points, scaled to their own volume of Au: PBEsol (330 eV, lengths × 0.9893) and RPBE (330 eV, lengths × 1.0183). Lengths, charges and moments are r²SCAN's. A route is a chain of hops that carries the defect on without end, at least partly along the named direction, and its migration barrier is its highest point over that defect's lowest form. An activation energy adds the cost of forming that defect, with the host's atoms taken from or given to the perfect crystal.", "known_errors": "In random cases without a gap, a second search, twice as hard and on another potential, changed the easiest direction's value by 0.03 eV on average (2% of the mean value), and by over 0.1 eV in 4 of 32, and the other direction's by 0.02 eV on average (1% of the mean value), and by over 0.1 eV in 3 of 32. In tests, mostly of metals' grain boundaries, a new search in a cell of about twice the area changed the easiest direction's value by 0.15 eV on average (8% of the mean value), and by over 0.1 eV in 7 of 12, and the other direction's by 0.13 eV on average (6% of the mean value), and by over 0.1 eV in 3 of 11. One ordered boundary or interface at 0 K isn't a real one, which is more disordered and has many routes.", "lab_check": "This sort missed its lab check, of activation energies in metals. Differences between guests in one metal were off by 0.41 eV, or 148% of their measured size. Differences between metals' self-diffusion were off by 0.50 eV, or 54% of their measured size. Most guests' measurements are of the triple product, which includes segregation, and were compared with the route's top over the guest in the perfect crystal. The median of three of our higher-energy boundaries stood for a polycrystal. Each was taken in its easiest direction, though a real polycrystal needs the harder ones too.", "clean_boundary": {"method": "r²SCAN", "crystal": "fcc", "sigma": 5, "disorientation_deg": 36.87, "energy_J_m2": 0.393, "excess_volume_A": 0.33, "work_of_separation_J_m2": 1.78, "roomiest_hole_radius_A": 2.22, "roomiest_hole_radius_in_the_bulk_A": 2.06, "repeat_in_coincidence_cells": 2, "found_by": "A search of 6,749 trials on interatomic potentials, ranked by the learned PET-MAD, varied the grains' slide, the boundary's number of atoms and its repeat, at the crystal's composition. r²SCAN relaxed the lowest candidates, and this is the lowest of those that ended soundly, or the simplest that ties with it. Another form lies within 3% of its energy."}, "doubts": ["Some of these results are doubtful; see the notes after them."], "in_the_perfect_crystal": [{"defect": "the Au vacancy", "searched": {"PET-MAD": {"starts": 5, "forms": 1, "paths": 1}, "r²SCAN": {"forms": 1, "paths": 1}}, "forms": [{"form": "A", "emptiest_Au_site_before_it_was_emptied": {"neighbours_A": {"Au": [2.92, 2.92, 2.92, 2.92, 2.92, 2.92, 2.92, 2.92, 2.92, 2.92, 2.92, 2.92]}, "next_atom_beyond_those_A": 4.12, "Voronoi_volume_A3": 17.5}, "nearest_atom_to_that_site_now_A": 2.85, "over_the_lowest_form_eV": {"r²SCAN": 0.0}}], "formation_energy_eV": {"r²SCAN": 0.43, "PBEsol": 0.62, "RPBE": 0.3}, "main_hops": [{"hop": 1, "between_forms": ["A", "A"], "atoms_that_move_A": [["Au", 2.79]], "Au_at_the_top": {"neighbours_A": {"Au": [2.68, 2.68, 2.68, 2.68, 3.12, 3.12, 3.12, 3.13]}, "next_atom_beyond_those_A": 3.8, "Voronoi_volume_A3": 21.7, "Bader_charge_e": -0.0}, "top_over_its_two_ends_eV": {"r²SCAN": [0.51, 0.51]}, "top_over_the_lowest_form_eV": {"r²SCAN": 0.51}}], "lowest_route_in_any_direction": {"hops_in_a_repeat": 1, "repeat_A": 2.91, "highest_hop": 1, "migration_barrier_eV": {"r²SCAN": 0.51, "PBEsol": 0.67, "RPBE": 0.46}}}, {"defect": "the Au interstitial", "searched": {"PET-MAD": {"starts": 36, "forms": 2, "paths": 119}, "r²SCAN": {"forms": 1, "paths": 1, "further_tops_looked_at": 4}}, "forms": [{"form": "A", "Au_atom_farthest_off_a_site": {"neighbours_A": {"Au": [2.51, 2.61, 2.61, 2.61, 2.61, 2.82, 3.06, 3.08, 3.09, 3.1]}, "next_atom_beyond_those_A": 4.07, "Voronoi_volume_A3": 16.1, "from_the_nearest_Au_site_A": 1.3, "Bader_charge_e": -0.06}, "host_atoms_well_off_their_sites": 2, "over_the_lowest_form_eV": {"r²SCAN": 0.0}}], "formation_energy_eV": {"r²SCAN": 3.18, "PBEsol": 3.86, "RPBE": 2.76}, "main_hops": [{"hop": 1, "between_forms": ["A", "A"], "atoms_that_move_A": [["Au", 1.21], ["Au", 0.97], ["Au", 0.96]], "Au_at_the_top": {"neighbours_A": {"Au": [2.54, 2.56, 2.59, 2.6, 2.63, 2.67]}, "next_atom_beyond_those_A": 3.13, "Voronoi_volume_A3": 16.3, "Bader_charge_e": -0.05}, "top_over_its_two_ends_eV": {"r²SCAN": [0.01, 0.01]}, "top_over_the_lowest_form_eV": {"r²SCAN": 0.01}}], "lowest_route_in_any_direction": {"hops_in_a_repeat": 2, "repeat_A": 4.12, "highest_hop": 1, "migration_barrier_eV": {"r²SCAN": 0.01, "PBEsol": 0.03, "RPBE": 0.02}}}], "at_the_boundary": [{"defect": "the Au vacancy", "searched": {"PET-MAD": {"starts": 58, "forms": 59, "paths": 1126}, "r²SCAN": {"forms": 9, "paths": 7, "further_tops_looked_at": 101}}, "forms": [{"form": "A", "emptiest_Au_site_before_it_was_emptied": {"height_A": 0.75, "neighbours_A": {"Au": [2.73, 2.78, 2.79, 2.8, 2.8, 2.86, 2.87, 2.87, 3.02, 3.23, 3.44]}, "next_atom_beyond_those_A": 3.78, "Voronoi_volume_A3": 18.1}, "nearest_atom_to_that_site_now_A": 1.68, "host_atoms_well_off_their_sites": 3, "over_the_lowest_form_eV": {"r²SCAN": 0.0}}, {"form": "B", "emptiest_Au_site_before_it_was_emptied": {"height_A": 0.21, "neighbours_A": {"Au": [2.73, 2.76, 2.78, 2.79, 2.81, 2.82, 2.82, 2.82, 3.09, 3.1]}, "next_atom_beyond_those_A": 3.82, "Voronoi_volume_A3": 17.9}, "nearest_atom_to_that_site_now_A": 1.77, "host_atoms_well_off_their_sites": 1, "over_the_lowest_form_eV": {"r²SCAN": 0.02}}, {"form": "C", "emptiest_Au_site_before_it_was_emptied": {"height_A": 0.75, "neighbours_A": {"Au": [2.73, 2.78, 2.79, 2.8, 2.8, 2.86, 2.87, 2.87, 3.02, 3.23, 3.44]}, "next_atom_beyond_those_A": 3.78, "Voronoi_volume_A3": 18.1}, "nearest_atom_to_that_site_now_A": 1.72, "host_atoms_well_off_their_sites": 2, "over_the_lowest_form_eV": {"r²SCAN": 0.07}}, {"form": "D", "emptiest_Au_site_before_it_was_emptied": {"height_A": 0.21, "neighbours_A": {"Au": [2.73, 2.76, 2.78, 2.79, 2.81, 2.82, 2.82, 2.82, 3.09, 3.1]}, "next_atom_beyond_those_A": 3.82, "Voronoi_volume_A3": 17.9}, "nearest_atom_to_that_site_now_A": 1.65, "host_atoms_well_off_their_sites": 2, "over_the_lowest_form_eV": {"r²SCAN": 0.09}}, {"form": "E", "emptiest_Au_site_before_it_was_emptied": {"height_A": 0.74, "neighbours_A": {"Au": [2.73, 2.79, 2.79, 2.8, 2.81, 2.86, 2.86, 2.87, 3.02, 3.25]}, "next_atom_beyond_those_A": 3.45, "Voronoi_volume_A3": 18.1}, "nearest_atom_to_that_site_now_A": 1.91, "host_atoms_well_off_their_sites": 1, "over_the_lowest_form_eV": {"r²SCAN": 0.16}}, {"form": "F", "emptiest_Au_site_before_it_was_emptied": {"height_A": 0.75, "neighbours_A": {"Au": [2.73, 2.78, 2.79, 2.8, 2.8, 2.86, 2.87, 2.87, 3.02, 3.23, 3.44]}, "next_atom_beyond_those_A": 3.78, "Voronoi_volume_A3": 18.1}, "nearest_atom_to_that_site_now_A": 1.84, "host_atoms_well_off_their_sites": 1, "over_the_lowest_form_eV": {"r²SCAN": 0.18}}, {"form": "G", "emptiest_Au_site_before_it_was_emptied": {"height_A": 1.32, "neighbours_A": {"Au": [2.73, 2.82, 2.83, 2.83, 2.89, 2.9, 2.91, 2.91, 2.96, 2.96]}, "next_atom_beyond_those_A": 3.85, "Voronoi_volume_A3": 18.7}, "nearest_atom_to_that_site_now_A": 2.31, "over_the_lowest_form_eV": {"r²SCAN": 0.29}}], "formation_energy_eV": {"r²SCAN": 0.17, "PBEsol": 0.14, "RPBE": 0.11}, "main_hops": [{"hop": 1, "between_forms": ["C", "E"], "atoms_that_move_A": [["Au", 1.87]], "Au_at_the_top": {"height_A": 0.4, "neighbours_A": {"Au": [2.65, 2.71, 2.79, 2.8, 2.8, 2.81]}, "next_atom_beyond_those_A": 3.21, "Voronoi_volume_A3": 19.9, "Bader_charge_e": -0.03}, "top_over_its_two_ends_eV": {"r²SCAN": [0.17, 0.08]}, "top_over_the_lowest_form_eV": {"r²SCAN": 0.24}}, {"hop": 2, "between_forms": ["A", "F"], "atoms_that_move_A": [["Au", 1.84], ["Au", 1.38]], "Au_at_the_top": {"height_A": 0.41, "neighbours_A": {"Au": [2.66, 2.71, 2.8, 2.8, 2.81, 2.82]}, "next_atom_beyond_those_A": 3.25, "Voronoi_volume_A3": 19.9, "Bader_charge_e": -0.03}, "top_over_its_two_ends_eV": {"r²SCAN": [0.25, 0.07]}, "top_over_the_lowest_form_eV": {"r²SCAN": 0.25}}, {"hop": 3, "between_forms": ["B", "F"], "atoms_that_move_A": [["Au", 2.04], ["Au", 1.31], ["Au", 1.01], ["Au", 0.86]], "Au_at_the_top": {"height_A": 0.34, "neighbours_A": {"Au": [2.66, 2.71, 2.79, 2.79, 2.82, 2.82]}, "next_atom_beyond_those_A": 3.16, "Voronoi_volume_A3": 19.9, "Bader_charge_e": -0.03}, "top_over_its_two_ends_eV": {"r²SCAN": [0.24, 0.08]}, "top_over_the_lowest_form_eV": {"r²SCAN": 0.25}}, {"hop": 4, "between_forms": ["B", "E"], "atoms_that_move_A": [["Au", 2.06], ["Au", 1.26], ["Au", 1.04], ["Au", 0.83]], "Au_at_the_top": {"height_A": 0.35, "neighbours_A": {"Au": [2.65, 2.71, 2.79, 2.79, 2.82, 2.82]}, "next_atom_beyond_those_A": 3.16, "Voronoi_volume_A3": 19.8, "Bader_charge_e": -0.03}, "top_over_its_two_ends_eV": {"r²SCAN": [0.24, 0.1]}, "top_over_the_lowest_form_eV": {"r²SCAN": 0.26}}, {"hop": 5, "between_forms": ["G", "B"], "atoms_that_move_A": [["Au", 1.37]], "Au_at_the_top": {"height_A": 0.34, "neighbours_A": {"Au": [2.76, 2.77, 2.78, 2.79, 2.82, 2.9, 3.0]}, "next_atom_beyond_those_A": 3.43, "Voronoi_volume_A3": 22.5, "Bader_charge_e": -0.0}, "top": "Its higher end, as no barrier was found between the two.", "top_over_its_two_ends_eV": {"r²SCAN": [0.0, 0.27]}, "top_over_the_lowest_form_eV": {"r²SCAN": 0.29}}, {"hop": 6, "between_forms": ["E", "G"], "atoms_that_move_A": [["Au", 2.2], ["Au", 2.15], ["Au", 2.06], ["Au", 1.65]], "Au_at_the_top": {"height_A": 1.56, "neighbours_A": {"Au": [2.74, 2.79, 2.8, 2.83, 2.87, 2.87, 2.92]}, "next_atom_beyond_those_A": 3.24, "Voronoi_volume_A3": 19.7, "Bader_charge_e": -0.01}, "top_over_its_two_ends_eV": {"r²SCAN": [0.2, 0.07]}, "top_over_the_lowest_form_eV": {"r²SCAN": 0.35}}], "lowest_route_along_[001]": {"hops_in_a_repeat": 5, "repeat_A": {"[001]": 8.25, "[1-30]": 0.0}, "highest_hop": 4, "migration_barrier_eV": {"r²SCAN": 0.26, "PBEsol": 0.35, "RPBE": 0.21}}, "lowest_route_along_[1-30]": {"hops_in_a_repeat": 3, "repeat_A": {"[001]": 4.12, "[1-30]": 6.52}, "highest_hop": 6, "migration_barrier_eV": {"r²SCAN": 0.35, "PBEsol": 0.47, "RPBE": 0.32}}}, {"defect": "the Au interstitial", "searched": {"PET-MAD": {"starts": 231, "forms": 77, "paths": 1135}, "r²SCAN": {"forms": 13, "paths": 7, "further_tops_looked_at": 81}}, "forms": [{"form": "A", "Au_atom_farthest_off_a_site": {"height_A": 2.31, "neighbours_A": {"Au": [2.68, 2.69, 2.72, 2.73, 2.79, 2.79, 2.84, 2.84, 3.19, 3.21]}, "next_atom_beyond_those_A": 3.79, "Voronoi_volume_A3": 17.6, "from_the_nearest_Au_site_A": 1.85, "Bader_charge_e": -0.03}, "host_atoms_well_off_their_sites": 5, "over_the_lowest_form_eV": {"r²SCAN": 0.0}}, {"form": "B", "Au_atom_farthest_off_a_site": {"height_A": 0.19, "neighbours_A": {"Au": [2.68, 2.76, 2.78, 2.79, 2.83, 2.84, 2.89, 2.9, 3.05, 3.07, 3.11, 3.41]}, "next_atom_beyond_those_A": 4.03, "Voronoi_volume_A3": 17.2, "from_the_nearest_Au_site_A": 1.56, "Bader_charge_e": -0.01}, "host_atoms_well_off_their_sites": 5, "over_the_lowest_form_eV": {"r²SCAN": 0.0}}, {"form": "C", "Au_atom_farthest_off_a_site": {"height_A": 0.02, "neighbours_A": {"Au": [2.75, 2.78, 2.79, 2.81, 2.86, 2.88, 3.0, 3.07, 3.07, 3.09, 3.26, 3.38, 3.4]}, "next_atom_beyond_those_A": 3.85, "Voronoi_volume_A3": 18.3, "from_the_nearest_Au_site_A": 1.43, "Bader_charge_e": 0.01}, "host_atoms_well_off_their_sites": 7, "over_the_lowest_form_eV": {"r²SCAN": 0.02}}, {"form": "D", "Au_atom_farthest_off_a_site": {"height_A": 0.15, "neighbours_A": {"Au": [2.68, 2.68, 2.71, 2.73, 2.78, 2.79, 2.83, 2.84, 3.22, 3.23]}, "next_atom_beyond_those_A": 3.8, "Voronoi_volume_A3": 17.7, "from_the_nearest_Au_site_A": 1.75, "Bader_charge_e": -0.03}, "host_atoms_well_off_their_sites": 8, "over_the_lowest_form_eV": {"r²SCAN": 0.02}}, {"form": "E", "Au_atom_farthest_off_a_site": {"height_A": 0.58, "neighbours_A": {"Au": [2.68, 2.69, 2.7, 2.71, 2.74, 2.74, 2.79]}, "next_atom_beyond_those_A": 3.17, "Voronoi_volume_A3": 17.4, "from_the_nearest_Au_site_A": 2.0, "Bader_charge_e": -0.03}, "host_atoms_well_off_their_sites": 5, "over_the_lowest_form_eV": {"r²SCAN": 0.09}}, {"form": "F", "Au_atom_farthest_off_a_site": {"height_A": 0.1, "neighbours_A": {"Au": [2.82, 2.83, 2.83, 2.9, 2.92, 2.92, 2.92, 2.92, 2.92, 2.94, 2.94, 2.96]}, "next_atom_beyond_those_A": 4.1, "Voronoi_volume_A3": 17.3, "from_the_nearest_Au_site_A": 1.71, "Bader_charge_e": 0.01}, "host_atoms_well_off_their_sites": 8, "over_the_lowest_form_eV": {"r²SCAN": 0.09}}, {"form": "G", "Au_atom_farthest_off_a_site": {"height_A": 0.47, "neighbours_A": {"Au": [2.64, 2.64, 2.71, 2.72, 2.73, 2.74, 2.83, 3.04, 3.04]}, "next_atom_beyond_those_A": 3.4, "Voronoi_volume_A3": 17.4, "from_the_nearest_Au_site_A": 1.93, "Bader_charge_e": -0.05}, "host_atoms_well_off_their_sites": 2, "over_the_lowest_form_eV": {"r²SCAN": 0.12}}, {"form": "H", "Au_atom_farthest_off_a_site": {"height_A": 0.74, "neighbours_A": {"Au": [2.6, 2.65, 2.72, 2.73, 2.81, 2.81, 2.83, 2.93, 3.19, 3.19]}, "next_atom_beyond_those_A": 3.53, "Voronoi_volume_A3": 17.3, "from_the_nearest_Au_site_A": 2.03, "Bader_charge_e": -0.01}, "host_atoms_well_off_their_sites": 3, "over_the_lowest_form_eV": {"r²SCAN": 0.12}}], "formation_energy_eV": {"r²SCAN": 0.71, "PBEsol": 0.9, "RPBE": 0.59}, "main_hops": [{"hop": 1, "between_forms": ["D", "H"], "atoms_that_move_A": [["Au", 1.86], ["Au", 1.31], ["Au", 0.82]], "Au_at_the_top": {"height_A": 0.13, "neighbours_A": {"Au": [2.66, 2.7, 2.7, 2.75, 2.81, 2.81, 3.11, 3.13, 3.26, 3.33, 3.39]}, "next_atom_beyond_those_A": 3.88, "Voronoi_volume_A3": 18.7, "Bader_charge_e": -0.02}, "top_over_its_two_ends_eV": {"r²SCAN": [0.15, 0.06]}, "top_over_the_lowest_form_eV": {"r²SCAN": 0.18}}, {"hop": 2, "between_forms": ["H", "A"], "atoms_that_move_A": [["Au", 1.83], ["Au", 1.5]], "Au_at_the_top": {"height_A": 0.97, "neighbours_A": {"Au": [2.71, 2.73, 2.77, 2.78, 2.83, 2.85, 2.85, 3.08, 3.09]}, "next_atom_beyond_those_A": 3.47, "Voronoi_volume_A3": 18.5, "Bader_charge_e": 0.01}, "top_over_its_two_ends_eV": {"r²SCAN": [0.13, 0.25]}, "top_over_the_lowest_form_eV": {"r²SCAN": 0.25}}], "lowest_route_along_[001]": {"highest_hop": 2, "migration_barrier_eV": {"r²SCAN": 0.25, "PBEsol": 0.29, "RPBE": 0.23}}, "lowest_route_along_[1-30]": {"highest_hop": 2, "migration_barrier_eV": {"r²SCAN": 0.25, "PBEsol": 0.29, "RPBE": 0.23}}}], "result": {"in the perfect crystal": {"carried_in_r²SCAN_by": "the Au vacancy", "activation_energy_eV": {"r²SCAN": 0.94, "PBEsol": 1.29, "RPBE": 0.76}}, "along [001]": {"carried_in_r²SCAN_by": "the Au vacancy", "activation_energy_eV": {"r²SCAN": 0.43, "PBEsol": 0.49, "RPBE": 0.33}}, "along [1-30]": {"carried_in_r²SCAN_by": "the Au vacancy", "activation_energy_eV": {"r²SCAN": 0.52, "PBEsol": 0.61, "RPBE": 0.43}}, "easiest_direction_less_the_perfect_crystal_eV": {"r²SCAN": -0.51, "PBEsol": -0.79, "RPBE": -0.44}, "agreement": "The methods agree on the sign. In r²SCAN, PBEsol and RPBE the activation energy is lower along the boundary. They span 0.35 eV, or 44% of the largest.", "log10_rates": {"about": "The common logarithm of (kT/h) exp(−E/kT), per second, with that activation energy as E. The prefactor is assumed, and entropies and correlation are left out, so it may be off by a few powers of ten.", "at_100_C": {"easiest direction": {"r²SCAN": 7.1, "PBEsol": 6.3, "RPBE": 8.4, "spread": 2.1}, "perfect crystal": {"r²SCAN": 0.2, "PBEsol": -4.5, "RPBE": 2.6, "spread": 7.1}}, "at_400_C": {"easiest direction": {"r²SCAN": 9.9, "PBEsol": 9.5, "RPBE": 10.7, "spread": 1.2}, "perfect crystal": {"r²SCAN": 6.1, "PBEsol": 3.5, "RPBE": 7.5, "spread": 4.0}}}}, "structures": {"of": "the Au vacancy, at the boundary, relaxed in r²SCAN", "cell_A": [[4.1245, 6.5214, 0.0], [-4.1245, 6.5214, 0.0], [0.0, 0.0, 24.7819]], "boundary_at_z_A": 12.39, "symbols": "Au Au Au Au Au Au Au Au Au Au Au Au Au Au Au Au Au Au Au Au Au Au Au Au Au Au Au Au Au Au Au Au Au Au Au Au Au Au Au Au Au Au Au Au Au Au Au Au Au Au Au Au Au Au Au Au Au Au Au Au Au Au Au Au Au Au Au Au Au Au Au Au Au", "lowest_form_A": [[1.03, 4.71, 0.21], [-3.1, 6.75, 0.44], [-1.19, 8.83, 0.66], [-0.87, 2.31, 0.67], [1.03, 7.2, 1.32], [3.19, 5.26, 1.93], [-1.13, 5.27, 1.93], [3.11, 7.11, 22.86], [-1.05, 7.11, 22.86], [1.03, 2.49, 23.34], [1.03, 8.75, 23.65], [-0.49, 11.14, 24.03], [-1.59, 4.63, 24.04], [1.03, 9.78, 2.46], [1.03, 3.2, 2.61], [-1.05, 7.8, 3.28], [3.11, 7.8, 3.28], [-3.1, 5.84, 3.87], [1.03, 5.84, 3.89], [-1.05, 3.88, 4.54], [-1.02, 10.4, 4.54], [1.03, 8.46, 5.23], [1.03, 1.93, 5.22], [-1.03, 6.51, 5.85], [3.09, 6.51, 5.85], [1.03, 4.51, 6.5], [1.03, 11.02, 6.51], [-1.03, 2.58, 7.26], [-1.04, 9.1, 7.26], [-3.1, 7.15, 7.86], [1.02, 7.15, 7.87], [3.09, 5.2, 8.36], [-1.04, 5.19, 8.36], [1.02, 3.29, 9.33], [1.02, 9.8, 9.34], [3.08, 7.68, 9.76], [-1.05, 7.68, 9.76], [-3.1, 6.6, 11.43], [-1.04, 11.03, 10.97], [-1.04, 4.51, 10.97], [-1.04, 2.03, 12.33], [1.02, 6.61, 11.44], [-1.04, 8.55, 12.33], [3.09, 5.93, 13.48], [1.02, 3.97, 12.86], [1.02, 10.49, 12.87], [-1.04, 5.93, 13.48], [-3.1, 7.86, 14.22], [1.02, 7.86, 14.21], [-1.03, 3.34, 14.87], [-1.04, 9.86, 14.87], [1.02, 5.28, 15.51], [-3.1, 5.28, 15.52], [3.09, 7.22, 16.16], [-1.04, 7.22, 16.17], [1.02, 9.18, 16.82], [1.02, 2.65, 16.85], [-1.03, 4.62, 17.49], [-1.05, 11.14, 17.49], [1.03, 6.58, 18.16], [-3.1, 6.56, 18.16], [-1.02, 8.52, 18.82], [-1.05, 2.0, 18.82], [1.03, 10.43, 19.43], [1.03, 3.96, 19.49], [3.03, 5.91, 20.11], [-0.97, 5.91, 20.11], [-3.1, 7.91, 20.72], [1.03, 7.86, 20.88], [-1.01, 9.8, 21.53], [-1.06, 3.28, 21.53], [-3.1, 5.33, 21.85], [1.03, 5.23, 22.2]], "top_of_the_easiest_route_A": [[1.03, 4.71, 0.21], [-3.1, 6.75, 0.44], [-1.19, 8.83, 0.66], [-0.87, 2.31, 0.67], [1.03, 7.2, 1.32], [3.19, 5.26, 1.93], [-1.13, 5.27, 1.93], [3.11, 7.11, 22.86], [-1.05, 7.11, 22.86], [1.03, 2.49, 23.34], [1.03, 8.75, 23.65], [-0.49, 11.14, 24.03], [-1.59, 4.63, 24.04], [1.02, 9.78, 2.47], [1.02, 3.21, 2.61], [-1.06, 7.81, 3.28], [3.09, 7.8, 3.28], [-3.11, 5.87, 3.87], [1.0, 5.85, 3.89], [-1.08, 3.9, 4.53], [-1.04, 10.44, 4.52], [1.0, 8.48, 5.23], [0.99, 1.96, 5.21], [-1.07, 6.52, 5.88], [3.04, 6.51, 5.86], [0.97, 4.58, 6.51], [1.0, 11.08, 6.54], [-1.1, 2.62, 7.21], [-1.08, 9.18, 7.14], [-3.18, 7.17, 7.81], [1.0, 7.19, 7.88], [3.05, 5.25, 8.47], [-1.11, 5.22, 8.51], [0.95, 3.32, 9.11], [1.0, 9.76, 9.29], [3.01, 7.86, 9.89], [-1.14, 7.82, 9.64], [-3.11, 5.88, 10.55], [0.98, 6.0, 10.58], [-1.11, 10.54, 11.02], [-1.03, 4.01, 11.17], [1.04, 1.96, 11.61], [0.04, 8.22, 12.04], [-1.1, 6.11, 13.46], [3.13, 6.58, 12.54], [1.14, 4.41, 13.02], [0.96, 10.72, 12.97], [-3.2, 7.87, 14.26], [1.34, 7.82, 14.32], [-0.97, 3.43, 14.73], [-1.01, 9.8, 14.75], [1.11, 5.31, 15.61], [-3.06, 5.29, 15.54], [3.18, 7.23, 16.28], [-0.98, 7.25, 16.14], [1.09, 9.21, 16.79], [1.08, 2.69, 16.81], [-0.98, 4.61, 17.51], [-0.97, 11.12, 17.48], [1.06, 6.6, 18.17], [-3.02, 6.57, 18.17], [-0.99, 8.52, 18.81], [-1.0, 2.03, 18.86], [1.05, 10.43, 19.42], [1.08, 3.96, 19.48], [3.06, 5.92, 20.11], [-0.94, 5.91, 20.13], [-3.06, 7.91, 20.73], [1.05, 7.86, 20.88], [-0.99, 9.8, 21.53], [-1.05, 3.28, 21.54], [-3.09, 5.32, 21.85], [1.04, 5.23, 22.2]]}, "notes_on_the_results": {"doubts": ["For the Au vacancy, at the boundary: at its highest point along [1-30] the two sides have sheared by 0.4 Å, which one defect couldn't do to a wide boundary, so that barrier may depend on the cell's width.", "For the Au vacancy, at the boundary: its highest hop along [1-30] moves 4 atoms at once, by 8.1 Å in all, in a cell only 7.7 Å wide, so its barrier may depend on that width."]}, "run_times": ["search for forms and paths on the learned potential PET-MAD, 2 runs (73 to 75 atoms): 1,506 to 3,533 s each on 16 vCPUs (AMD EPYC).", "r²SCAN relaxations of forms, paths and saddles in the DFT code, 72 runs (73 to 109 atoms): 54 to 4,126 s each on 8 vCPUs (AMD EPYC, Intel Xeon).", "search for forms and paths on the learned potential PET-MAD, 29 runs (73 to 109 atoms): 2 to 1,239 s each on 8 vCPUs (AMD EPYC, Intel Xeon).", "r²SCAN single point, with a search for lower electronic states, in the DFT code, 23 runs (73 to 75 atoms): 475 to 917 s each on 8 vCPUs (AMD EPYC, Intel Xeon).", "PBEsol stresses of the perfect crystal, for its lattice, in the DFT code (1 atoms): 5 s on 16 vCPUs (AMD EPYC).", "PBEsol single point, with a search for lower electronic states, in the DFT code, 9 runs (73 to 75 atoms): 304 to 419 s each on 8 vCPUs (AMD EPYC).", "RPBE stresses of the perfect crystal, for its lattice, in the DFT code (1 atoms): 8 s on 16 vCPUs (AMD EPYC).", "RPBE single point, with a search for lower electronic states, in the DFT code, 9 runs (73 to 75 atoms): 294 to 449 s each on 8 vCPUs (AMD EPYC, Intel Xeon).", "r²SCAN single point, with a search for lower electronic states, in the DFT code, 5 runs (107 to 109 atoms): 30 to 39 s each on one H200.", "PBEsol single point, with a search for lower electronic states, in the DFT code, 5 runs (107 to 109 atoms): 17 to 22 s each on one H200.", "RPBE single point, with a search for lower electronic states, in the DFT code, 5 runs (107 to 109 atoms): 12 to 17 s each on one H200."]}